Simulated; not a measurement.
{"property": "how strain changes a point defect's energies", "host": "orthorhombic Si2N2O", "formula": "Si2N2O", "defect": "O on a site of N paired with a vacancy of N", "symbol": "O_N–v_N", "method": "Plane-wave PAW DFT, in a supercell of 160 sites with one k-point away from Γ, Gaussian smearing of 0.01 eV and no symmetry, at 0 K and without vibrations, dispersion or spin–orbit coupling. Each charge starts from its own lowest site, structure and spin, which a search of many sites, rebonded shapes and random moves had found in r²SCAN and HSE06, without strain and with an older build. HSE06 relaxed the atoms to 0.005 eV/Å without strain, and to 0.01 at each strain of the series. DD-r²SCAN and r²SCAN each moved the atoms again, without strain. Each method has its own lattice and elastic constants, and its cutoff's middle is 510 eV in HSE06, 570 eV in DD-r²SCAN and 570 eV in r²SCAN. DD-r²SCAN is a dielectric-dependent global hybrid on r²SCAN, whose 31.1% of exact exchange is the inverse of r²SCAN's optical permittivity. Each relaxed cell was searched for lower electronic states, with an open shell's net spin held. A strained one starts from the unstrained structure and magnetic order, so another form may come lower under strain. Dipoles come from the stress less the perfect supercell's, averaged over the defect's own symmetry. Charged formation energies have Kumagai and Oba's correction, with r²SCAN's static permittivity and its slope in the strain. Their dipoles take the band edge's own slope, in place of the program's estimated offset.", "known_error": "Against measurements, and as a share of their mean size, HSE06 missed the volumes of 12 dopants in Si, Ge, GaAs and diamond by 20% on average, the pressure shifts of 16 levels in Si, Ge, GaAs and InP by 19%, and the traceless dipoles of 6 defects in Si and diamond by 26%, with every clear sign right. Most of those levels' shifts are largely the band's own. No other host was checked, and so no oxide or nitride.", "definitions": "Strain and stress are positive in tension. The conventional cell's a lies along x and its b in the plane of x and y, and tensors are listed as xx, yy, zz, yz, xz and xy. The elastic dipole is minus the formation energy's slope in the strain, with the atoms' chemical potentials fixed. The relaxation volume is that energy's slope in the pressure, where 1 Å³ is 6.24 meV/GPa. It's the crystal's change of volume at a fixed number of sites. An atom's listed neighbours are only its nearest, and may leave out bonds that are over about a tenth longer. So these volumes and the series leave out the new site that a vacancy's atom may take elsewhere, which its formation volume and enthalpy would include. A charged defect's values depend on where its electrons go, and have the Fermi level tied to the valence band's top unless they name the conduction band. Where a strain splits either edge, dipoles and slopes take its mean, while the series takes the highest valence state and the lowest conduction one. Under biaxial strain the crystal is a film on the named plane with a free face, and under uniaxial stress a bar along the named direction with free sides, both by linear elasticity. The values hold only for the printed form and its copies under the host's symmetry. Any form on an unlike site or along an unlike bond wasn't strained, though it can lie close in energy and have slopes of the other sign.", "notes": ["By the search it can also take the charge +2, at which it wasn't strained.", "All the methods share a supercell and k-point that needn't have the host's symmetry. Where an unpaired electron has nearly equal orbitals to choose from, that can pick one or turn the dipole."], "host_crystal": {"space_group": "Cmc2_1", "a_b_c_Å": {"HSE06": [8.887, 5.506, 4.857], "DD-r²SCAN": [8.832, 5.474, 4.829], "r²SCAN": [8.885, 5.501, 4.856]}, "volume_per_atom_Å3": {"HSE06": 11.88, "DD-r²SCAN": 11.67, "r²SCAN": 11.87}, "bulk_modulus_GPa": {"HSE06": 143, "DD-r²SCAN": 147, "r²SCAN": 134}, "elastic_constants_in_HSE06_GPa": {"C11": 337, "C12": 91, "C13": 59, "C22": 260, "C23": 39, "C33": 337, "C44": 143, "C55": 64, "C66": 80}, "band_gap_eV": {"HSE06": 6.59, "DD-r²SCAN": 8.2, "r²SCAN": 5.63}, "gap_under_pressure_meV_per_GPa": {"HSE06": 57.8, "DD-r²SCAN": 63.2, "r²SCAN": 66.4}, "dipole_to_add_per_unit_charge_for_the_conduction_band_in_HSE06_eV": [11.1, 5.8, 9.1, 0.0, 0.0, 0.0]}, "states": [{"charge": 0, "net_spin_μB": 0, "structure_in_HSE06": {"point_group_within_0.1_Å": "1", "in_words": "One O has 2 Si at 1.64 to 1.65 Å, and lies 0.26 Å from a site of N, which in the perfect crystal has 3 neighbours at a mean 1.72 Å. One Si lies between the sites, with 1 O at 1.66 Å, 1 N at 1.79 Å and 1 Si at 2.30 Å. A site of Si, which in the perfect crystal has 4 neighbours at a mean 1.70 Å, is empty, with 1 O at 1.50 Å, 1 N at 1.62 Å and 1 O at 1.98 Å from its middle. A site of N, which in the perfect crystal has 3 neighbours at a mean 1.72 Å, is empty, with 1 Si at 1.64 Å and 1 Si at 2.00 Å from its middle. The host's other largest moves are O by 0.53 Å, O by 0.35 Å and Si by 0.35 Å.", "nearest_atoms_Å": ["O -0.71 -1.21 -1.23", "Si 0.39 0.58 0.33", "O 1.79 -0.06 -0.28", "N -0.15 1.68 -0.98", "Si -1.00 -0.93 -2.82", "Si -0.94 -0.88 1.83", "Si -1.02 -2.63 -0.43", "Si 0.56 2.16 2.00", "O 2.10 2.65 2.03"]}, "elastic_dipole_eV": {"HSE06": [1.7, 6.6, -15.5, 9.9, 6.6, 2.7], "DD-r²SCAN": [1.7, 6.5, -16.3, 10.4, 6.8, 2.9], "r²SCAN": [1.6, 6.2, -15.5, 9.9, 6.5, 2.8]}, "relaxation_volume_Å3": {"HSE06": -2.2, "DD-r²SCAN": -2.4, "r²SCAN": -2.2}, "slopes_of_the_formation_energy": {"meV_per_%_of_biaxial_strain": {"(0 0 1)": {"HSE06": -128, "DD-r²SCAN": -125, "r²SCAN": -116}}, "meV_per_%_of_strain_under_uniaxial_stress": {"[1 0 0]": {"HSE06": -16, "DD-r²SCAN": -17, "r²SCAN": -17}}}}, {"charge": -1, "net_spin_μB": 1, "structure_in_HSE06": {"point_group_within_0.04_Å": "1", "in_words": "One O has 2 Si at 1.63 to 1.65 Å, and lies 0.28 Å from a site of N, which in the perfect crystal has 3 neighbours at a mean 1.72 Å. One Si lies between the sites, with 1 O at 1.70 Å, 1 N at 1.88 Å and 2 Si at 2.25 to 2.37 Å. A site of Si, which in the perfect crystal has 4 neighbours at a mean 1.70 Å, is empty, with 1 O at 1.45 Å, 1 N at 1.71 Å and 1 O at 2.00 Å from its middle. A site of N, which in the perfect crystal has 3 neighbours at a mean 1.72 Å, is empty, with 1 Si at 1.57 Å and 1 Si at 1.90 Å from its middle. The host's other largest moves are O by 0.49 Å and O by 0.35 Å. The largest moments, in μB, are 0.31 on Si and 0.20 on Si.", "nearest_atoms_Å": ["O -0.67 -1.22 -1.26", "Si 0.31 0.57 0.34", "O 1.76 -0.03 -0.30", "Si -0.80 -0.84 1.88", "Si -0.97 -0.91 -2.83", "Si -0.99 -2.60 -0.41", "N -0.07 1.77 -1.06", "Si 0.53 2.09 1.99", "O 2.08 2.64 2.03"]}, "Bader_charges_and_volumes_in_HSE06": "O -1.69 e and 15.1 Å³; Si +1.98 e and 10.1 Å³", "elastic_dipole_eV": {"HSE06": [1.8, 11.0, -3.9, 6.2, 5.3, 2.5], "DD-r²SCAN": [2.2, 11.3, -5.3, 7.2, 5.3, 2.9], "r²SCAN": [2.1, 11.1, -4.3, 6.6, 5.2, 2.7]}, "relaxation_volume_Å3": {"HSE06": 4.1, "DD-r²SCAN": 3.9, "r²SCAN": 4.7}, "relaxation_volume_with_the_Fermi_level_at_the_conduction_band_Å3": {"HSE06": -5.2, "DD-r²SCAN": -6.2, "r²SCAN": -6.0}, "slopes_of_the_formation_energy": {"meV_per_%_of_biaxial_strain": {"(0 0 1)": {"HSE06": -139, "DD-r²SCAN": -150, "r²SCAN": -143}}, "meV_per_%_of_strain_under_uniaxial_stress": {"[1 0 0]": {"HSE06": 13, "DD-r²SCAN": 7, "r²SCAN": 7}}}}, {"charge": -2, "net_spin_μB": 0, "structure_in_HSE06": {"point_group_within_0.1_Å": "1", "in_words": "One Si lies between the sites, with 2 O at 1.63 to 1.73 Å, 1 N at 1.93 Å and 2 Si at 2.30 to 2.37 Å. One O lies between the sites, with 2 Si at 1.63 to 1.70 Å. A site of Si, which in the perfect crystal has 4 neighbours at a mean 1.70 Å, is empty, with 1 O at 1.42 Å and 1 N at 1.73 Å from its middle. A site of N, which in the perfect crystal has 3 neighbours at a mean 1.72 Å, is empty, with 2 Si at 1.74 to 1.78 Å from its middle. A site of N, which in the perfect crystal has 3 neighbours at a mean 1.72 Å, is empty, with 1 Si at 1.42 Å and 1 Si at 1.62 Å from its middle. The host's other largest moves are O by 0.32 Å and Si by 0.31 Å.", "nearest_atoms_Å": ["Si 0.44 -0.57 0.31", "O -0.81 0.26 -0.31", "Si -0.73 1.34 -1.63", "O 1.96 0.24 0.28", "Si -0.75 2.92 0.27", "N 0.19 -0.10 2.16", "Si 0.70 -1.32 -1.92", "Si -0.70 -2.54 0.69"]}, "Bader_charges_and_volumes_in_HSE06": "Si +2.81 e and 4.9 Å³; O -1.67 e and 15.1 Å³", "elastic_dipole_eV": {"HSE06": [5.6, 6.6, 6.2, -16.7, -4.1, -4.7], "DD-r²SCAN": [6.1, 7.4, 6.5, -17.5, -4.3, -4.7], "r²SCAN": [6.4, 8.1, 7.2, -16.9, -4.0, -4.5]}, "relaxation_volume_Å3": {"HSE06": 7.0, "DD-r²SCAN": 7.4, "r²SCAN": 8.9}, "relaxation_volume_with_the_Fermi_level_at_the_conduction_band_Å3": {"HSE06": -11.6, "DD-r²SCAN": -12.8, "r²SCAN": -12.4}, "slopes_of_the_formation_energy": {"meV_per_%_of_biaxial_strain": {"(0 0 1)": {"HSE06": -105, "DD-r²SCAN": -118, "r²SCAN": -127}}, "meV_per_%_of_strain_under_uniaxial_stress": {"[1 0 0]": {"HSE06": -26, "DD-r²SCAN": -29, "r²SCAN": -30}}}}], "levels": [{"transition": "(0/-1)", "above_the_valence_band_eV": {"HSE06": 5.23, "DD-r²SCAN": 6.22, "r²SCAN": 4.5}, "growth_of_its_distance_from_the_valence_band_meV_per_GPa": {"HSE06": 40, "DD-r²SCAN": 39, "r²SCAN": 43}, "growth_of_its_distance_from_the_conduction_band_meV_per_GPa": {"HSE06": 18, "DD-r²SCAN": 24, "r²SCAN": 23}}, {"transition": "(-1/-2)", "notes": ["These charges' lowest forms are different centres, on unlike sites, along unlike axes or with their parts exchanged. So this level and its shifts hold only if the defect can move from one to the other."], "above_the_valence_band_eV": {"HSE06": 5.49, "DD-r²SCAN": 6.72, "r²SCAN": 4.93}, "growth_of_its_distance_from_the_valence_band_meV_per_GPa": {"HSE06": 18, "DD-r²SCAN": 22, "r²SCAN": 26}, "growth_of_its_distance_from_the_conduction_band_meV_per_GPa": {"HSE06": 40, "DD-r²SCAN": 41, "r²SCAN": 40}}], "agreement_of_the_methods": "Each of the defect's volumes and slopes has 3 methods. Of the 15 that aren't close to zero, they agree on every sign, and their range is a median 14% of the largest size. They agree on the order of the charges' volumes.", "series_in_HSE06": {"hydrostatic_pressure": {"volume_change_%": [-1.5, 0.0, 1.5], "pressure_GPa": [2.08, 0.0, -2.21], "band_gap_eV": [6.716, 6.587, 6.467], "charge_0": {"change_in_formation_energy_meV": [-36, 0, 23], "mean_distance_from_O_to_its_2_nearest_Si_Å": [1.644, 1.646, 1.649], "mean_distance_from_an_empty_site_of_N_to_its_neighbours_less_any_that_has_left_its_site_Å": [1.81, 1.819, 1.831]}, "charge_-1": {"change_in_formation_energy_meV": [53, 0, -59], "mean_distance_from_O_to_its_2_nearest_Si_Å": [1.636, 1.638, 1.64], "mean_distance_from_an_empty_site_of_N_to_its_neighbours_less_any_that_has_left_its_site_Å": [1.731, 1.739, 1.748]}, "charge_-2": {"change_in_formation_energy_meV": [103, 0, -89], "mean_distance_from_O_to_its_2_nearest_Si_Å": [1.666, 1.667, 1.668], "mean_distance_from_an_empty_site_of_N_to_its_neighbours_less_any_that_has_left_its_site_Å": [1.632, 1.643, 1.654]}, "(0/-1)_above_the_valence_band_eV": [5.323, 5.234, 5.152], "(-1/-2)_between_different_centres_above_the_valence_band_eV": [5.544, 5.494, 5.464]}, "biaxial_strain_on_(0 0 1)": {"strain_%": [-2.0, -1.0, 0.0, 1.0, 2.0], "stress_GPa": [-6.86, -3.59, 0.0, 3.87, 7.85], "volume_change_per_unit_strain": 1.71, "band_gap_eV": [6.892, 6.735, 6.587, 6.447, 6.306], "rise_of_the_valence_top_beyond_its_mean_slope_meV": [-27, -7, 0, -6, -22], "charge_0": {"change_in_formation_energy_meV": [201, 113, 0, -146, -330], "mean_distance_from_O_to_its_2_nearest_Si_Å": [1.643, 1.645, 1.646, 1.648, 1.649], "mean_distance_from_an_empty_site_of_N_to_its_neighbours_less_any_that_has_left_its_site_Å": [1.791, 1.804, 1.819, 1.838, 1.859]}, "charge_-1": {"change_in_formation_energy_meV": [250, 131, 0, -149, -328], "mean_distance_from_O_to_its_2_nearest_Si_Å": [1.635, 1.636, 1.638, 1.639, 1.641], "mean_distance_from_an_empty_site_of_N_to_its_neighbours_less_any_that_has_left_its_site_Å": [1.701, 1.719, 1.739, 1.76, 1.784]}, "charge_-2": {"change_in_formation_energy_meV": [275, 120, 0, -100, -204], "mean_distance_from_O_to_its_2_nearest_Si_Å": [1.668, 1.668, 1.667, 1.667, 1.666], "mean_distance_from_an_empty_site_of_N_to_its_neighbours_less_any_that_has_left_its_site_Å": [1.623, 1.631, 1.643, 1.655, 1.669]}, "(0/-1)_above_the_valence_band_eV": [5.283, 5.252, 5.234, 5.231, 5.236], "(-1/-2)_between_different_centres_above_the_valence_band_eV": [5.519, 5.484, 5.494, 5.543, 5.618]}, "uniaxial_stress_along_[1 0 0]": {"strain_%": [-1.0, 0.0, 1.0], "stress_GPa": [-2.97, 0.0, 3.0], "volume_change_per_unit_strain": 0.53, "band_gap_eV": [6.659, 6.587, 6.501], "charge_0": {"change_in_formation_energy_meV": [11, 0, -22], "mean_distance_from_O_to_its_2_nearest_Si_Å": [1.646, 1.646, 1.646], "mean_distance_from_an_empty_site_of_N_to_its_neighbours_less_any_that_has_left_its_site_Å": [1.817, 1.819, 1.823]}, "charge_-1": {"change_in_formation_energy_meV": [-20, 0, 5], "mean_distance_from_O_to_its_2_nearest_Si_Å": [1.637, 1.638, 1.638], "mean_distance_from_an_empty_site_of_N_to_its_neighbours_less_any_that_has_left_its_site_Å": [1.736, 1.739, 1.743]}, "charge_-2": {"change_in_formation_energy_meV": [16, 0, -34], "mean_distance_from_O_to_its_2_nearest_Si_Å": [1.669, 1.667, 1.666], "mean_distance_from_an_empty_site_of_N_to_its_neighbours_less_any_that_has_left_its_site_Å": [1.637, 1.643, 1.647]}, "(0/-1)_above_the_valence_band_eV": [5.203, 5.234, 5.261], "(-1/-2)_between_different_centres_above_the_valence_band_eV": [5.53, 5.494, 5.455]}}, "run_times": ["HSE06 relaxation and search for lower states of the perfect supercell, in the DFT code (160 atoms): 24 s on one H200.", "HSE06 relaxation and search for lower states, in the DFT code, 3 runs (159 atoms): 22 to 29 s each on one H200.", "HSE06 relaxations and searches for lower states under strain of the perfect supercell, in the DFT code, 3 runs (160 atoms): 44 to 80 s each on one H200.", "HSE06 relaxations and searches for lower states under strain, in the DFT code, 3 runs (159 atoms): 126 to 136 s each on one H200.", "DD-r²SCAN relaxation and search for lower states of the perfect supercell, in the DFT code (160 atoms): 47 s on one H200.", "DD-r²SCAN relaxation and search for lower states, in the DFT code (159 atoms): 35 s on one H100.", "DD-r²SCAN relaxation and search for lower states, in the DFT code, 2 runs (159 atoms): 32 to 42 s each on one H200.", "r²SCAN relaxation and search for lower states of the perfect supercell, in the DFT code (160 atoms): 101 s on 8 vCPUs (AMD EPYC).", "r²SCAN relaxation and search for lower states, in the DFT code, 3 runs (159 atoms): 109 to 208 s each on 8 vCPUs (AMD EPYC, Intel Xeon)."]}